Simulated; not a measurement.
{"formula": "Ra3Tc2O9", "space_group": "R-3m", "property": "a calculation that gave no result", "of": {"calculation": "magnetocrystalline anisotropy", "settings": {"functional": "r2SCAN", "self-consistent": false}}, "method": {"name": "magnetocrystalline anisotropy, for the crystal as relaxed in r²SCAN", "program": "dft"}, "notes": ["The remaining notes are on the crystal's structure and ground state.", "Nearly all the compounds of Ra from which the hull is built are copies of like elements' compounds, so a missing competing phase is likelier than usual.", "Without a U, r²SCAN can turn an insulating oxide or halide with moments into a metal.", "r²SCAN can give a metal moments that are too large, or that the real one lacks, and can choose the wrong order."], "caution": "The crystal's structure or ground state is in some doubt; see the notes after the results.", "structure": {"cell": {"a": 5.81, "c": 21.132}, "sites": [["Ra", "3a", 0, 0, 0], ["Ra", "6c", 0, 0, 0.2148], ["Tc", "6c", 0, 0, 0.392], ["O", "9e", 0.5, 0, 0], ["O", "18h", 0.1543, 0.8457, 0.5637]], "relaxed_in": "r²SCAN", "starting_structure": "a guess, made by putting other elements into another crystal's structure, with its cell estimated from like compounds, by learned potentials and a fit to DFT's volumes"}, "ground_state": {"method": "r²SCAN", "program": "dft", "energy_above_hull_meV_per_atom": 0, "magnetic_order": "ferromagnetic"}, "notes_on_the_results": {"notes": ["The anisotropy is not settled, since the spins' response to spin–orbit coupling could not be solved.", "The remaining notes are on the crystal's structure and ground state.", "The Tc ions lie on a symmetry axis and, by a rough count from the net moment, may have their d level partly filled. Uniform strains that split it led to no clearly lower state, but no run started from a Jahn–Teller distortion that alternates from ion to ion. So r²SCAN could have missed a gap that needs such a distortion, or an order of the orbitals or charges."]}, "run_times": {"this_calculation": ["r²SCAN single point with force-theorem magnetic anisotropy, stopped by an error (14 atoms, 196 k-points, spin-polarised): 44 s on 16 vCPUs (Intel Xeon)."]}}